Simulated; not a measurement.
{"material": "I4/mmm NbGa₃(112) on P4/mmm Ca₃BN₃(110)", "family": "metals on semiconductors and insulators", "design": {"substrate": "Ca3BN3", "film": "NbGa3", "fit": 1}, "method": "One abrupt interface between two stoichiometric slabs in vacuum, at 0 K, with the film strained to the substrate. Indices are on the axes of each space group's standard setting. Each crystal was relaxed beforehand in r²SCAN+rVV10 in VASP. The learned potential PET-MAD ranked its faces and endings, and with D3 chose the arrangement, and but for magnetic metals and some other magnets set the film's thinning and inner displacements and each slab's far face, which DFT holds as they are. r²SCAN+rVV10 in our DFT code (PAW, 480 eV, dipole correction) relaxed up to 6 Å on each side of the interface, and the same atoms of each slab alone, for up to three pairs of endings. The values are those of the pair with the highest work of separation less the cost of its two cuts, which is the potential's less what the bare slabs gain in DFT. Band edges are those of the unstrained bulk crystals in HSE06, plus any spin–orbit shift from r²SCAN in VASP, lined up by the atoms' potentials in each slab's middle, and followed to the interface along any field there.", "check_against_measurements": {"summary": "The barriers were compared with published measurements on 249 pairs, whatever face was measured and with a pair's two barriers related by its measured gap, and were 0.45 eV off for electrons and 0.53 for holes (root mean square), with the largest misses on wide gaps. Their differences between two substrates under one metal beat predicting none, though for electrons only narrowly without the gaps of over 5 eV, but those between two metals on one substrate didn't: they were 0.44 eV off against 0.38, though 70% of those measured at 0.2 eV or more had the right sign. The works were compared with those of 62 pairs, mostly from liquid drops on ceramics or glass and then raised by 28% (the median by which the solid metals' calculated surface energies exceed their liquids' measured surface tensions), and were 0.76 J/m² too high on average, most of all on nitrides, SiC and diamond, and their differences were worse than predicting none (1.04 against 0.54 J/m²). The dipole is unchecked. Where two metals' barriers were calculated to differ by 0.65 eV or more, the measured difference was typically a third of that, so a ranking of metals is the calculation's, and may not hold in real contacts. The 25 electron barriers that were calculated at 0.6 eV or less, with 1.5 eV or more for holes, were 0.5 eV too low on average. About a fifth of the library was added after this comparison: most of its magnets, ordered alloys and semimetals, every crystal of over 24 atoms, and those with Pr, Nd or a noble gas. Eleven electron barriers with those metals, seven of them Cr's, were then 0.77 eV off, or 0.43 without Cr on BN, which was 2.2 eV too low. Three more were stopped unfinished.", "properties": {"electron barrier": {"bar": "missed, with an error in a change of substrate of 0.63 eV, against a bar of 0.40 and 1.31 for predicting no change", "least_change_taken_as_resolved": "0.65 eV"}, "hole barrier": {"bar": "missed, with an error in a change of substrate of 0.80 eV, against a bar of 0.40 and 1.71 for predicting no change", "least_change_taken_as_resolved": "0.8 eV"}}, "failed": {"a barrier's change between two metals on one substrate": "an error of 0.44 eV, against a bar of 0.40 and 0.38 for predicting no change", "work of separation": "an error in a change of 1.04 J/m², against a bar of 0.45 and 0.54 for predicting no change"}}, "known_limit": "Against measurements of liquid metals on crystals with a gap, this method's works of separation did worse than predicting no change. They are those of ideal, clean faces, and can be many times the measured ones, above all on diamond, SiC and nitrides.", "warnings": ["Nothing tests how far the two crystals would react in time, or whether this interface could be grown. Other faces, endings or oxygen contents can give very different values."], "caution": "Some of these results are doubtful; see the notes after them.", "substrate": {"formula": "Ca3BN3", "space_group": "P4/mmm", "lattice_lengths_A": [3.545, 3.545, 8.099], "face": "(110)", "cells_in_the_ending": 1, "outer_planes_before_relaxing": "Ca₃BN₃, Ca₃BN₃ at 2.5 Å", "on_the_relaxed_bare_face": "each element's outermost atom lies at a depth of 0.0 Å for Ca, 0.0 Å for B and 0.1 Å for N", "hse06_gap_eV": 1.29, "r2scan_rvv10_gap_without_spin_orbit_coupling_eV": 0.79, "spin_orbit_coupling_included": false, "bare_ionisation_energy_eV": 2.98, "bare_electron_affinity_eV": 1.69}, "film": {"formula": "NbGa3", "space_group": "I4/mmm", "lattice_lengths_A": [3.779, 3.779, 8.69], "face": "(112)", "cells_in_the_ending": 1, "outer_planes_before_relaxing": "NbGa₃, NbGa₃ at 2.3 Å", "on_the_relaxed_bare_face": "each element's outermost atom lies at a depth of 0.0 Å for Ga and 0.4 Å for Nb", "note": "The lattice lengths are the unstrained crystal's, and the bare levels the strained film's.", "bare_work_function_eV": 4.34}, "fit": "3 cells of NbGa₃(112) on 2 of Ca₃BN₃(110), with [11-1] along [1-10], in 81.2 Å² and 198 atoms; the film is strained by +1.0% and −1.7% in the plane and +0.5% along its normal", "values": {"electron_barrier_eV": 0.32, "hole_barrier_eV": 0.97, "work_of_separation_J_per_m2": 1.18, "shortest_distance_across_A": 1.93, "interface_dipole_eV": 2.33}, "standard_errors": {}, "definitions": {"electron_barrier_eV": "The substrate's conduction edge less the Fermi level.", "hole_barrier_eV": "The Fermi level less the substrate's valence edge.", "work_of_separation_J_per_m2": "The energy to part the interface into two relaxed slabs, with the film still strained.", "shortest_distance_across_A": "The shortest distance between an atom of the substrate and one of the film.", "interface_dipole_eV": "How far joining raises the film's levels against the substrate's, from where a common vacuum level puts them."}, "search": ["the learned potential PET-MAD, with D3's dispersion, relaxed 32 placings, and has a work of separation of 1.46 J/m² for this one", "Ca₃BN₃ ends, before relaxing and in one cell of its face, in Ca₃BN₃, Ca₃BN₃ at 2.5 Å", "NbGa₃ ends, before relaxing and in one cell of its face, in NbGa₃, NbGa₃ at 2.3 Å"], "other_endings": [], "bonding": "shortest distance across 1.93 Å (Nb–N, the film's atom first); contacts within 1.17 times their covalent radii and 0.7 Å of both atoms' shortest: Nb–N 1.2 per nm² at 1.93 Å, Ga–N 1.2 per nm² at 2.04 Å, Ga–Ca 9.9 per nm² at 2.90–3.42 Å, Nb–Ca 2.5 per nm² at 3.24 Å", "structure": {"cell_A": [[5.013, 0.0, 0.0], [0.0, 16.198, 0.0], [0.0, 0.0, 48.0]], "symbols": "Ca Ca Ca B N N N Ca Ca Ca B N N N Ca Ca Ca B N N N Ca Ca Ca B N N N Ca Ca Ca B N N N Ca Ca Ca B N N N Ca Ca Ca B N N N Ca Ca Ca B N N N Ca Ca Ca B N N N Ca Ca Ca B N N N Ca Ca Ca B N N N Ca Ca Ca B N N N Ca Ca Ca B N N N Ca Ca Ca B N N N Ca Ca Ca B N N N Ca Ca Ca B N N N Ca Ca Ca B N N N Ca Ca Ca B N N N Nb Ga Ga Ga Nb Ga Ga Ga Nb Ga Ga Ga Nb Ga Ga Ga Nb Ga Ga Ga Nb Ga Ga Ga Nb Ga Ga Ga Nb Ga Ga Ga Nb Ga Ga Ga Nb Ga Ga Ga Nb Ga Ga Ga Nb Ga Ga Ga Nb Ga Ga Ga Nb Ga Ga Ga Nb Ga Ga Ga Nb Ga Ga Ga Nb Ga Ga Ga Nb Ga Ga Ga", "substrate_atoms": 126, "positions_from_the_learned_potential_A": [[0.0, 16.2, 6.84], [2.51, 2.19, 6.7], [2.51, 5.9, 6.7], [5.01, 4.04, 6.71], [2.5, 16.19, 6.81], [5.01, 2.69, 6.76], [0.0, 5.39, 6.76], [2.51, 16.19, 9.26], [0.0, 2.27, 9.21], [0.0, 5.83, 9.21], [2.51, 4.05, 9.22], [0.0, 16.2, 9.22], [2.5, 2.71, 9.22], [2.51, 5.39, 9.23], [0.0, 0.0, 11.72], [2.51, 2.25, 11.72], [2.51, 5.85, 11.72], [0.0, 4.05, 11.72], [2.51, 0.0, 11.72], [0.0, 2.7, 11.72], [0.0, 5.4, 11.72], [2.51, 0.0, 14.23], [0.0, 2.25, 14.23], [0.0, 5.85, 14.23], [2.51, 4.05, 14.23], [0.0, 0.0, 14.23], [2.51, 2.7, 14.23], [2.51, 5.4, 14.23], [0.0, 0.0, 16.74], [2.51, 2.25, 16.74], [2.51, 5.85, 16.74], [0.0, 4.05, 16.74], [2.51, 0.0, 16.74], [0.0, 2.7, 16.74], [0.0, 5.4, 16.74], [2.51, 0.0, 19.24], [0.0, 2.25, 19.24], [0.0, 5.85, 19.24], [2.51, 4.05, 19.24], [0.0, 0.0, 19.24], [2.51, 2.7, 19.24], [2.51, 5.4, 19.24], [0.0, 0.0, 21.75], [2.51, 2.25, 21.75], [2.51, 5.85, 21.75], [0.0, 4.05, 21.75], [2.51, 0.0, 21.75], [0.0, 2.7, 21.75], [0.0, 5.4, 21.75], [2.59, 0.0, 24.21], [0.12, 2.28, 24.28], [4.93, 5.82, 24.21], [2.52, 4.11, 24.25], [0.05, 0.0, 24.31], [2.64, 2.77, 24.27], [2.41, 5.46, 24.24], [0.09, 0.01, 26.69], [2.76, 2.3, 26.75], [2.37, 5.73, 26.76], [0.09, 4.0, 26.8], [2.59, 0.01, 26.66], [0.37, 2.67, 26.88], [4.82, 5.28, 26.5], [0.0, 8.1, 6.84], [2.51, 10.29, 6.7], [2.51, 14.0, 6.7], [5.01, 12.14, 6.71], [2.5, 8.09, 6.81], [5.01, 10.79, 6.76], [0.0, 13.49, 6.76], [2.51, 8.1, 9.26], [0.0, 10.37, 9.21], [0.0, 13.92, 9.21], [2.51, 12.15, 9.22], [0.0, 8.1, 9.22], [2.5, 10.8, 9.22], [2.51, 13.49, 9.23], [0.0, 8.1, 11.72], [2.51, 10.35, 11.72], [2.51, 13.95, 11.72], [0.0, 12.15, 11.72], [2.51, 8.1, 11.72], [0.0, 10.8, 11.72], [0.0, 13.49, 11.72], [2.51, 8.1, 14.23], [0.0, 10.35, 14.23], [0.0, 13.95, 14.23], [2.51, 12.15, 14.23], [0.0, 8.1, 14.23], [2.51, 10.8, 14.23], [2.51, 13.49, 14.23], [0.0, 8.1, 16.74], [2.51, 10.35, 16.74], [2.51, 13.95, 16.74], [0.0, 12.15, 16.74], [2.51, 8.1, 16.74], [0.0, 10.8, 16.74], [0.0, 13.49, 16.74], [2.51, 8.1, 19.24], [0.0, 10.35, 19.24], [0.0, 13.95, 19.24], [2.51, 12.15, 19.24], [0.0, 8.1, 19.24], [2.51, 10.8, 19.24], [2.51, 13.49, 19.24], [0.0, 8.1, 21.75], [2.51, 10.35, 21.75], [2.51, 13.95, 21.75], [0.0, 12.15, 21.75], [2.51, 8.1, 21.75], [0.0, 10.8, 21.75], [0.0, 13.49, 21.75], [2.4, 8.1, 24.13], [4.93, 10.38, 24.21], [0.12, 13.92, 24.29], [2.52, 12.09, 24.25], [4.87, 8.1, 24.38], [2.41, 10.74, 24.24], [2.64, 13.43, 24.27], [4.7, 8.09, 26.69], [2.37, 10.48, 26.76], [2.77, 13.91, 26.76], [0.09, 12.21, 26.81], [2.09, 8.1, 27.17], [4.82, 10.94, 26.49], [0.38, 13.54, 26.9], [4.47, 10.8, 40.8], [4.45, 13.5, 41.3], [1.93, 12.09, 40.96], [1.93, 9.51, 40.97], [0.8, 13.5, 38.66], [0.88, 10.8, 38.64], [3.33, 9.42, 38.68], [3.33, 12.17, 38.68], [2.18, 10.8, 36.36], [2.18, 13.5, 36.36], [4.69, 12.15, 36.36], [4.69, 9.45, 36.36], [3.57, 13.5, 34.1], [3.57, 10.8, 34.09], [1.07, 9.45, 34.08], [1.07, 12.15, 34.09], [4.94, 10.81, 31.84], [4.94, 13.51, 31.8], [2.42, 12.16, 31.79], [2.47, 9.46, 31.76], [1.23, 13.53, 29.5], [1.26, 10.83, 29.43], [4.04, 9.45, 29.58], [3.76, 12.19, 29.52], [4.47, 5.4, 40.8], [4.45, 8.1, 41.3], [1.93, 6.7, 40.96], [1.93, 4.11, 40.97], [0.8, 8.1, 38.66], [0.88, 5.4, 38.64], [3.33, 4.02, 38.68], [3.33, 6.77, 38.68], [2.18, 5.4, 36.36], [2.18, 8.1, 36.36], [4.69, 6.75, 36.36], [4.69, 4.06, 36.36], [3.58, 8.1, 34.09], [3.57, 5.41, 34.09], [1.07, 4.05, 34.09], [1.07, 6.76, 34.08], [4.94, 5.4, 31.85], [0.01, 8.1, 31.73], [2.47, 6.74, 31.77], [2.42, 4.05, 31.79], [1.72, 8.1, 29.03], [1.26, 5.38, 29.44], [3.75, 4.02, 29.52], [4.04, 6.76, 29.58], [4.47, 16.2, 40.8], [4.45, 2.7, 41.3], [1.93, 1.3, 40.96], [1.93, 14.91, 40.97], [0.8, 2.7, 38.66], [0.88, 16.2, 38.64], [3.33, 14.82, 38.68], [3.33, 1.37, 38.68], [2.18, 0.0, 36.36], [2.18, 2.7, 36.36], [4.69, 1.35, 36.36], [4.69, 14.85, 36.36], [3.57, 2.71, 34.1], [3.54, 0.0, 34.08], [1.05, 14.85, 34.09], [1.06, 1.36, 34.09], [4.92, 0.0, 31.86], [4.94, 2.7, 31.81], [2.38, 1.33, 31.77], [2.38, 14.87, 31.77], [1.23, 2.68, 29.5], [2.14, 0.01, 28.56], [3.87, 14.8, 29.67], [3.88, 1.41, 29.67]], "relaxed_positions_A": [[0.0, 16.2, 6.84], [2.51, 2.19, 6.7], [2.51, 5.9, 6.7], [5.01, 4.04, 6.71], [2.5, 16.19, 6.81], [5.01, 2.69, 6.76], [0.0, 5.39, 6.76], [2.51, 16.19, 9.26], [0.0, 2.27, 9.21], [0.0, 5.83, 9.21], [2.51, 4.05, 9.22], [0.0, 16.2, 9.22], [2.5, 2.71, 9.22], [2.51, 5.39, 9.23], [0.0, 0.0, 11.72], [2.51, 2.25, 11.72], [2.51, 5.85, 11.72], [0.0, 4.05, 11.72], [2.51, 0.0, 11.72], [0.0, 2.7, 11.72], [0.0, 5.4, 11.72], [2.51, 0.0, 14.23], [0.0, 2.25, 14.23], [0.0, 5.85, 14.23], [2.51, 4.05, 14.23], [0.0, 0.0, 14.23], [2.51, 2.7, 14.23], [2.51, 5.4, 14.23], [0.0, 0.0, 16.74], [2.51, 2.25, 16.74], [2.51, 5.85, 16.74], [0.0, 4.05, 16.74], [2.51, 0.0, 16.74], [0.0, 2.7, 16.74], [0.0, 5.4, 16.74], [2.51, 0.0, 19.24], [0.0, 2.25, 19.24], [0.0, 5.85, 19.24], [2.51, 4.05, 19.24], [0.0, 0.0, 19.24], [2.51, 2.7, 19.24], [2.51, 5.4, 19.24], [0.0, 0.0, 21.75], [2.51, 2.25, 21.75], [2.51, 5.85, 21.75], [0.0, 4.05, 21.75], [2.51, 0.0, 21.75], [0.0, 2.7, 21.75], [0.0, 5.4, 21.75], [2.56, 0.0, 24.23], [0.08, 2.28, 24.27], [4.93, 5.83, 24.23], [2.5, 4.12, 24.23], [0.03, 0.0, 24.26], [2.6, 2.78, 24.22], [2.4, 5.47, 24.22], [0.06, 0.0, 26.68], [2.69, 2.29, 26.77], [2.36, 5.74, 26.83], [0.02, 4.0, 26.67], [2.57, 0.0, 26.67], [0.25, 2.66, 26.69], [4.81, 5.31, 26.48], [0.0, 8.1, 6.84], [2.51, 10.29, 6.7], [2.51, 14.0, 6.7], [5.01, 12.14, 6.71], [2.5, 8.09, 6.81], [5.01, 10.79, 6.76], [0.0, 13.49, 6.76], [2.51, 8.1, 9.26], [0.0, 10.37, 9.21], [0.0, 13.92, 9.21], [2.51, 12.15, 9.22], [0.0, 8.1, 9.22], [2.5, 10.8, 9.22], [2.51, 13.49, 9.23], [0.0, 8.1, 11.72], [2.51, 10.35, 11.72], [2.51, 13.95, 11.72], [0.0, 12.15, 11.72], [2.51, 8.1, 11.72], [0.0, 10.8, 11.72], [0.0, 13.49, 11.72], [2.51, 8.1, 14.23], [0.0, 10.35, 14.23], [0.0, 13.95, 14.23], [2.51, 12.15, 14.23], [0.0, 8.1, 14.23], [2.51, 10.8, 14.23], [2.51, 13.49, 14.23], [0.0, 8.1, 16.74], [2.51, 10.35, 16.74], [2.51, 13.95, 16.74], [0.0, 12.15, 16.74], [2.51, 8.1, 16.74], [0.0, 10.8, 16.74], [0.0, 13.49, 16.74], [2.51, 8.1, 19.24], [0.0, 10.35, 19.24], [0.0, 13.95, 19.24], [2.51, 12.15, 19.24], [0.0, 8.1, 19.24], [2.51, 10.8, 19.24], [2.51, 13.49, 19.24], [0.0, 8.1, 21.75], [2.51, 10.35, 21.75], [2.51, 13.95, 21.75], [0.0, 12.15, 21.75], [2.51, 8.1, 21.75], [0.0, 10.8, 21.75], [0.0, 13.49, 21.75], [2.39, 8.1, 24.16], [4.93, 10.37, 24.23], [0.08, 13.92, 24.27], [2.5, 12.08, 24.23], [4.87, 8.1, 24.35], [2.4, 10.73, 24.22], [2.6, 13.42, 24.22], [4.7, 8.1, 26.74], [2.36, 10.46, 26.83], [2.69, 13.92, 26.78], [0.03, 12.2, 26.67], [2.06, 8.1, 27.22], [4.81, 10.89, 26.48], [0.25, 13.54, 26.69], [4.61, 10.8, 40.94], [4.59, 13.5, 41.44], [2.07, 12.1, 41.1], [2.08, 9.51, 41.11], [0.94, 13.5, 38.8], [1.03, 10.8, 38.78], [3.47, 9.42, 38.82], [3.47, 12.17, 38.82], [2.33, 10.8, 36.5], [2.33, 13.5, 36.5], [4.83, 12.15, 36.5], [4.83, 9.46, 36.5], [3.68, 13.49, 34.23], [3.66, 10.79, 34.19], [1.17, 9.44, 34.21], [1.18, 12.16, 34.22], [5.03, 10.8, 31.95], [5.0, 13.51, 31.92], [2.52, 12.14, 31.9], [2.55, 9.46, 31.89], [1.32, 13.51, 29.68], [1.24, 10.84, 29.48], [4.06, 9.44, 29.62], [3.83, 12.24, 29.62], [4.61, 5.4, 40.94], [4.59, 8.1, 41.44], [2.07, 6.7, 41.1], [2.08, 4.11, 41.11], [0.94, 8.1, 38.8], [1.03, 5.4, 38.78], [3.47, 4.02, 38.82], [3.47, 6.77, 38.82], [2.33, 5.4, 36.5], [2.33, 8.1, 36.5], [4.83, 6.75, 36.5], [4.83, 4.06, 36.5], [3.69, 8.1, 34.19], [3.67, 5.41, 34.19], [1.18, 4.05, 34.22], [1.18, 6.76, 34.21], [5.03, 5.4, 31.95], [0.06, 8.1, 31.77], [2.55, 6.75, 31.89], [2.52, 4.07, 31.9], [1.7, 8.1, 29.12], [1.24, 5.36, 29.48], [3.83, 3.97, 29.62], [4.06, 6.77, 29.62], [4.61, 16.2, 40.94], [4.59, 2.7, 41.44], [2.07, 1.3, 41.1], [2.08, 14.91, 41.11], [0.94, 2.7, 38.8], [1.03, 16.2, 38.78], [3.47, 14.82, 38.82], [3.47, 1.38, 38.82], [2.33, 0.0, 36.5], [2.33, 2.7, 36.5], [4.83, 1.35, 36.5], [4.83, 14.86, 36.5], [3.69, 2.71, 34.23], [3.64, 0.0, 34.19], [1.17, 14.85, 34.22], [1.17, 1.36, 34.22], [5.01, 0.0, 31.99], [5.0, 2.69, 31.92], [2.48, 1.34, 31.88], [2.48, 14.87, 31.88], [1.32, 2.69, 29.68], [2.1, 0.0, 28.65], [4.01, 14.86, 29.73], [4.01, 1.35, 29.73]], "largest_force_eV_per_A": 0.069}, "notes_on_the_results": {"warnings": ["The crystals have begun to react or mix, and the values include that. These atoms have lost at least half of their shortest bonds to their own crystal, and are bonded to the other: 1 Ga of NbGa₃ (from Ga to N)."]}, "run_times": ["structure search with the learned potential PET-MAD and D3 (198 atoms): 393 s on 16 vCPUs (AMD EPYC).", "r²SCAN+rVV10 potentials and edges of a bulk crystal in our DFT code (7 atoms): 4 s on 16 vCPUs (AMD EPYC).", "HSE06 band edges of a bulk crystal in our DFT code (7 atoms): 16 s on 16 vCPUs (Intel Xeon).", "r²SCAN+rVV10 relaxation of a slab in our DFT code, 3 runs (72 to 198 atoms): 153 to 1,374 s each on 16 vCPUs (AMD EPYC, Intel Xeon).", "r²SCAN+rVV10 single point of a slab in our DFT code, 3 runs (72 to 198 atoms): 93 to 694 s each on 16 vCPUs (AMD EPYC, Intel Xeon)."]}